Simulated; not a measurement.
{"formula": "Zr3Ti2Pt3", "space_group": "P6_3/mcm", "property": "Bader charges", "method": {"name": "r²SCAN, with Bader's analysis of the density", "program": "our DFT code", "known_error": "In our tests on over 100 crystals, our DFT code's and VASP's mean charges of an element differed by 0.01 e in the median, and by about 0.3 e at most, in perchlorates, where our DFT code's match a calculation with all the electrons."}, "notes": ["A Bader charge is not an oxidation state: in a salt it's usually smaller, and in an alloy it also counts how the atoms share the space.", "Our own script averages the atoms' charges, and gives any maximum of the density on a bond between two like atoms of a non-metal or metalloid to those atoms.", "Electrons between the atoms, as in an electride, count as an atom's unless the density has a maximum there.", "The values leave out spin–orbit coupling."], "caution": "The crystal's structure or ground state is in some doubt; see the notes after the results.", "values": {"mean_charges_e": {"Zr": 1.45, "Ti": 1.31, "Pt": -2.32}, "mean_basin_volumes_Å3": {"Zr": 16.0, "Ti": 10.4, "Pt": 26.2}}, "structure": {"cell": {"a": 8.109, "c": 5.175}, "sites": [["Zr", "6g", 0.2513, 0, 0.25], ["Ti", "4d", "1/3", "2/3", 0], ["Pt", "6g", 0.5953, 0, 0.25]], "relaxed_in": "r²SCAN", "starting_structure": "a guess, made by putting other elements into another crystal's structure, and relaxing or resizing it with learned potentials"}, "ground_state": {"method": "r²SCAN", "program": "our DFT code", "energy_above_hull_meV_per_atom": 0, "magnetic_order": "antiferromagnetic"}, "notes_on_the_results": {"notes": ["The remaining notes are on the crystal's structure and ground state.", "DFT often gives a metal weak moments that the real one lacks, so this one's may not be real.", "In its magnetic order, a distortion shifts atoms by up to 0.01 Å, which is averaged out in the structure that is given."]}, "run_times": {"this_property": ["Our DFT code, r²SCAN single point with Bader charges (32 atoms, 180 k-points, spin-polarised): 1.8 min on 16 vCPUs (AMD EPYC)."]}}